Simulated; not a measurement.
{"formula": "Hf2Ag3", "space_group": "P4/nmm", "property": "magnetic ground state among collinear orders", "method": {"name": "r²SCAN", "program": "dft", "known_error": "On metals with no moment on V to Ni or in an f shell in our tests, it told rightly whether a magnet has a net moment or is an antiferromagnet in 4 of 7, gave moments to 7 of 18 that have no magnetic order, and made weak magnets' moments several times too large. Its competing phases and elements may have used any of our builds. Put on one zero, their energies agreed within 0.13 meV per atom in nine of ten, but about one magnetic run in fifty ended in another state."}, "notes": ["The moments are spins alone, and a site's is that within a sphere whose radius is about 0.4 of its atom's shortest bond.", "A label such as Hf2 counts that element's sites, in the structure's order.", "The values with spin–orbit coupling rest on a further run, with no atom moved and the spins started along c. All the others leave it out.", "r²SCAN can give a metal moments that are too large, or that the real one lacks, and can choose the wrong order."], "caution": "Some of these results are doubtful; see the notes after them.", "structure": {"origin_choice": 2, "cell": {"a": 3.476, "c": 15.537}, "sites": [["Hf", "2c", 0.25, 0.25, 0.059], ["Hf", "2c", 0.25, 0.25, 0.6465], ["Ag", "2c", 0.25, 0.25, 0.2552], ["Ag", "2c", 0.25, 0.25, 0.4543], ["Ag", "2c", 0.25, 0.25, 0.8388]], "relaxed_in": "r²SCAN", "starting_structure": "a guess, made by putting other elements into a structure that a learned potential had relaxed, and scaling its cell"}, "values": {"magnetic_order": "antiferromagnetic", "kind_of_order_is_decided_in_this_method": false, "net_moment_μB_per_formula_unit": 0.0, "site_moments_μB": {"Hf2": [0.21, -0.21]}, "with_spin_orbit": {"sizes_of_spin_moments_μB": {"Hf": {"from": 0.01, "to": 0.21}}}, "without_it_on_the_same_k_points": {"sizes_of_spin_moments_μB": {"Hf": {"from": 0.01, "to": 0.21}}}, "list_of_orders": [{"order": "the ground state's order (spins opposed in all of the Hf2–Hf2 pairs at 5.17 Å and none at 11.26 Å)", "energy_meV_per_magnetic_atom": -1.9}, {"order": "spins opposed in all of the Hf2–Hf2 pairs at 5.17 Å and all at 11.26 Å", "energy_meV_per_magnetic_atom": -1.4}, {"order": "spins opposed in none of the Hf2–Hf2 pairs at 5.17 Å and all at 11.26 Å", "energy_meV_per_magnetic_atom": -0.9}, {"order": "parallel spins", "energy_meV_per_magnetic_atom": 0}]}, "ground_state": {"method": "r²SCAN", "program": "dft", "energy_above_hull_meV_per_atom": 42}, "notes_on_the_results": {"notes": ["By their coarse meshes of k-points, the list's energies can be several meV off.", "The magnetic order is undecided, since the lowest states are too close to rank with confidence. One of them has a net moment of 0.3 μB per formula unit, and the values are for another. Spins are parallel out to 4.92 Å, and opposed in all of the Hf2–Hf2 pairs at 5.17 Å and in none at 6.95 Å. The spins form (001) layers 4.5 to 11.0 Å apart, two up and two down.", "This is the lowest state found from eight collinear starts. The list's distances and energies, per magnetic atom, are from rougher runs with fewer k-points, on the structure relaxed from parallel spins. With the full k-points, and relaxed only where that promised a gain, this state lies 1.8 meV per magnetic atom below parallel spins. Relaxing this order promised next to no gain, so its structure is the one to which the parallel start relaxed. The list leaves out the state without moments, which lies at +26. The atoms that count as magnetic here are half of the Hf."]}}